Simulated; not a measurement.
{"formula": "La6NiTe5", "space_group": "C2/m", "property": "orbital make-up of the electronic states", "method": {"name": "r²SCAN+rVV10, with Löwdin's projections of the states", "program": "our DFT code", "known_error": "In our tests on 61 crystals, our DFT code and VASP agreed within 0.05 eV on a centre and 1 point on a share nine times in ten, but another choice of orbitals often changes a share by 10 to 60% of itself, and typically moves a centre by 0.1 eV, or by 0.3 for an early metal's d and 0.7 for a metal's p."}, "notes": ["Our DFT code projects the states on free atoms' orbitals, made orthogonal by Löwdin's method, and our own script averages over energy, so counts and shares are approximate.", "The values leave out spin–orbit coupling."], "caution": "The crystal's structure or ground state is in some doubt; see the notes after the results.", "structure": {"cell": {"a": 7.88, "b": 13.511, "c": 7.834, "beta": 109.65}, "sites": [["Ni", "2a", 0, 0, 0], ["La", "4i", 0.228, 0, 0.7575], ["La", "8j", 0.2266, 0.1521, 0.2275], ["Te", "2d", 0, 0.5, 0.5], ["Te", "4g", 0, 0.3358, 0], ["Te", "4h", 0, 0.1799, 0.5]], "relaxed_in": "r²SCAN+rVV10", "starting_structure": "a guess, made by putting other elements into a known structure and scaling its cell"}, "values": {"filled_shells": null, "shares_at_the_fermi_level_percent": null}, "ground_state": {"method": "r²SCAN+rVV10", "program": "our DFT code", "energy_above_hull_meV_per_atom": 17, "magnetic_order": "ferromagnetic", "kind_of_order_is_decided_in_this_method": false}, "notes_on_the_results": {"notes": ["A run for this analysis departs from the ground state's: a moment differs by 0.84 μB. So one of the two isn't converged, or they are in different states. For that reason its figures, which follow, don't count as the crystal's values. Filled states per atom, of the shells that this analysis covers, with their centre, and in brackets their mean energies around the 10% and the 90% mark: Ni 3d, 8.8 electrons at −1.90 eV (−2.04 to −1.73); La 5d, 2.2 electrons at −2.46 eV (−7.05 to −0.19); La 4f, 0.2 electrons at −2.12 eV (−4.08 to −0.17); Te 5s, 1.6 electrons at −11.92 eV (−12.19 to −11.71); Te 5p, 4.4 electrons at −3.66 eV (−4.57 to −2.78). Energies are from the Fermi level, and states are counted down to −12 eV, or −17 for La 5d, Te 5s and Te 5p. A shell may have gaps between its marks, and a little weight in a distant band can pull either one far out. The d shell of La is wide enough to take in part of its neighbours' states, so its count can be too high. The f shell of La is empty in the free atom, so what is counted in it is mixed in from other states, and depends much on the projection.", "A run for this analysis departs from the ground state's: a moment differs by 0.84 μB. So one of the two isn't converged, or they are in different states. For that reason its figures, which follow, don't count as the crystal's values. States at the Fermi level, per eV and per atom of each element: Ni 3d 0.164, La 5d 0.768, La 4f 0.081, Te 5s 0.005 and Te 5p 0.070. So the states there are 3% Ni 3d, 71% La 5d, 8% La 4f, 5% Te 5p and 13% in other orbitals. The d shell of La is wide enough to take in part of its neighbours' states, so its share can be too high. The f shell of La is empty in the free atom, so its share depends much on the projection. All the states, of both spins, per eV and atom: 0.539 at the Fermi level. Below it they average 0.874 over 0.3 eV and 0.333 over 1.5 eV, and above it 0.515 and 1.010. Within 1.5 eV of the Fermi level, and averaged over about 0.1 eV, that density is highest (3.41) at the upper end of that range. Unaveraged, it is under 0.002, as in a gap or a very light band, from about −1.72 to −0.72 eV.", "The remaining notes are on the crystal's structure and ground state.", "The magnetic order is undecided, since a rougher run with opposed spins, which are slight within the atomic spheres, ended near or below parallel spins and wasn't followed up. DFT often gives a metal weak moments that the real one lacks, so this one's may not be real."]}, "run_times": {"this_property": ["Our DFT code, r²SCAN+rVV10 single point with density of states, 4 runs (12 atoms, 900-point k-mesh for the density of states, spin-polarised): from 4.4 min to 23 min (both of those: 180 k-points) on 16 vCPUs, summing to 49 min."]}}